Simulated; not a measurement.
{"formula": "Ba3Rh(BO3)3", "space_group": "R-3", "property": "infrared spectrum", "method": {"name": "r²SCAN, from the harmonic vibrations at Γ and the Born charges", "program": "dft", "known_error": "In our tests of r²SCAN on 200 measured infrared and Raman lines of 41 crystals, half of the frequencies were within 1.6% and nine in ten within 7%, soft ones worst, but no intensity was compared with a measurement."}, "notes": ["By symmetry, the optical modes are 15Ag + 15Eg, seen in Raman spectra alone; and 16Au + 16Eu, seen in infrared spectra alone.", "Only a few kinds of bond are examined in naming a mode's motion, so it may also stretch others.", "The lines are at their harmonic, transverse frequencies. Stability away from Γ wasn't calculated. Intensities are areas, averaged over directions and for a mole of the formula as it's written. A relative one has the largest as 100, and is null where symmetry forbids the line. Brackets give the direction of the field that is absorbed. Only the main shares of the kinetic energy are given.", "The remaining notes are on the crystal's structure and ground state.", "In our tests on compounds of Rh, Ir, Pd, Pt or Au with oxygen or a halogen, the gap in r²SCAN was typically 30 to 50% narrower than HSE06's, which may itself be too wide."], "structure": {"cell": {"a": 12.573, "c": 9.276}, "sites": [["Ba", "18f", 0.0372, 0.4699, 0.3014], ["Rh", "3a", 0, 0, 0], ["Rh", "3b", 0, 0, 0.5], ["B", "18f", 0.051, 0.1758, 0.2339], ["O", "18f", 0.0135, 0.2549, 0.1863], ["O", "18f", 0.0224, 0.8854, 0.1453], ["O", "18f", 0.0452, 0.1555, 0.3822]], "relaxed_in": "r²SCAN", "starting_structure": "a guess, made by putting other elements into another crystal's structure, and relaxing or resizing it with learned potentials"}, "values": {"infrared_active_lines": 32, "strongest_line_cm-1": 1147, "its_intensity_km_per_mol": 5225, "total_intensity_km_per_mol": 13375, "highest_polar_longitudinal_frequency_cm-1": 1296, "lines": [{"frequency_cm-1": 80, "symmetry": "Ag", "relative_intensity": null, "raman_active": true, "kinetic_energy": "Ba 97%"}, {"frequency_cm-1": 84, "symmetry": "Au (∥ c)", "relative_intensity": 0, "raman_active": false, "kinetic_energy": "Ba 93%"}, {"frequency_cm-1": 85, "symmetry": "Eg", "relative_intensity": null, "raman_active": true, "kinetic_energy": "Ba 98%"}, {"frequency_cm-1": 89, "symmetry": "Eu (⊥ c)", "relative_intensity": 0, "raman_active": false, "kinetic_energy": "Ba 89%"}, {"frequency_cm-1": 96, "symmetry": "Ag", "relative_intensity": null, "raman_active": true, "kinetic_energy": "Ba 93%"}, {"frequency_cm-1": 103, "symmetry": "Eg", "relative_intensity": null, "raman_active": true, "kinetic_energy": "Ba 93%"}, {"frequency_cm-1": 108, "symmetry": "Eu (⊥ c)", "relative_intensity": 2, "raman_active": false, "kinetic_energy": "Ba 74%"}, {"frequency_cm-1": 121, "symmetry": "Ag", "relative_intensity": null, "raman_active": true, "kinetic_energy": "Ba 98%"}, {"frequency_cm-1": 130, "symmetry": "Au (∥ c)", "relative_intensity": 3, "raman_active": false, "kinetic_energy": "Ba 47%, Rh 29%, O 19%"}, {"frequency_cm-1": 135, "symmetry": "Au (∥ c)", "relative_intensity": 0, "raman_active": false, "kinetic_energy": "Ba 89%"}, {"frequency_cm-1": 138, "symmetry": "Eg", "relative_intensity": null, "raman_active": true, "kinetic_energy": "Ba 96%"}, {"frequency_cm-1": 139, "symmetry": "Eu (⊥ c)", "relative_intensity": 2, "raman_active": false, "kinetic_energy": "Rh 48%, O 33%, Ba 17%"}, {"frequency_cm-1": 156, "symmetry": "Eu (⊥ c)", "relative_intensity": 7, "raman_active": false, "kinetic_energy": "Ba 52%, Rh 25%, O 20%"}, {"frequency_cm-1": 182, "symmetry": "Ag", "relative_intensity": null, "raman_active": true, "kinetic_energy": "O 89%", "motion": "shifts BO₃ groups"}, {"frequency_cm-1": 195, "symmetry": "Au (∥ c)", "relative_intensity": 0, "raman_active": false, "kinetic_energy": "O 61%, Rh 31%"}, {"frequency_cm-1": 201, "symmetry": "Eg", "relative_intensity": null, "raman_active": true, "kinetic_energy": "O 84%", "motion": "shifts BO₃ groups"}, {"frequency_cm-1": 215, "symmetry": "Ag", "relative_intensity": null, "raman_active": true, "kinetic_energy": "O 87%"}, {"frequency_cm-1": 218, "symmetry": "Au (∥ c)", "relative_intensity": 0, "raman_active": false, "kinetic_energy": "O 58%, Rh 27%"}, {"frequency_cm-1": 221, "symmetry": "Eg", "relative_intensity": null, "raman_active": true, "kinetic_energy": "O 89%", "motion": "shifts BO₃ groups"}, {"frequency_cm-1": 221, "symmetry": "Eu (⊥ c)", "relative_intensity": 6, "raman_active": false, "kinetic_energy": "O 81%"}, {"frequency_cm-1": 226, "symmetry": "Ag", "relative_intensity": null, "raman_active": true, "kinetic_energy": "O 90%", "motion": "turns BO₃ groups"}, {"frequency_cm-1": 232, "symmetry": "Au (∥ c)", "relative_intensity": 1, "raman_active": false, "kinetic_energy": "O 83%"}, {"frequency_cm-1": 236, "symmetry": "Eu (⊥ c)", "relative_intensity": 4, "raman_active": false, "kinetic_energy": "O 79%", "motion": "shifts BO₃ groups"}, {"frequency_cm-1": 236, "symmetry": "Eg", "relative_intensity": null, "raman_active": true, "kinetic_energy": "O 92%", "motion": "turns BO₃ groups"}, {"frequency_cm-1": 263, "symmetry": "Ag", "relative_intensity": null, "raman_active": true, "kinetic_energy": "O 85%", "motion": "shifts BO₃ groups"}, {"frequency_cm-1": 266, "symmetry": "Eu (⊥ c)", "relative_intensity": 2, "raman_active": false, "kinetic_energy": "O 90%", "motion": "turns BO₃ groups"}, {"frequency_cm-1": 268, "symmetry": "Eg", "relative_intensity": null, "raman_active": true, "kinetic_energy": "O 87%", "motion": "shifts BO₃ groups"}, {"frequency_cm-1": 296, "symmetry": "Eu (⊥ c)", "relative_intensity": 2, "raman_active": false, "kinetic_energy": "O 82%", "motion": "shifts BO₃ groups"}, {"frequency_cm-1": 296, "symmetry": "Au (∥ c)", "relative_intensity": 1, "raman_active": false, "kinetic_energy": "O 83%", "motion": "turns BO₃ groups"}, {"frequency_cm-1": 322, "symmetry": "Au (∥ c)", "relative_intensity": 8, "raman_active": false, "kinetic_energy": "O 66%, Rh 26%"}, {"frequency_cm-1": 328, "symmetry": "Eg", "relative_intensity": null, "raman_active": true, "kinetic_energy": "O 87%"}, {"frequency_cm-1": 334, "symmetry": "Au (∥ c)", "relative_intensity": 0, "raman_active": false, "kinetic_energy": "O 74%, Rh 22%", "motion": "turns BO₃ groups"}, {"frequency_cm-1": 340, "symmetry": "Ag", "relative_intensity": null, "raman_active": true, "kinetic_energy": "O 88%"}, {"frequency_cm-1": 371, "symmetry": "Eu (⊥ c)", "relative_intensity": 2, "raman_active": false, "kinetic_energy": "O 69%, Rh 27%", "motion": "turns BO₃ groups"}, {"frequency_cm-1": 378, "symmetry": "Au (∥ c)", "relative_intensity": 9, "raman_active": false, "kinetic_energy": "O 75%, Rh 18%", "motion": "turns BO₃ groups"}, {"frequency_cm-1": 382, "symmetry": "Eg", "relative_intensity": null, "raman_active": true, "kinetic_energy": "O 92%", "motion": "turns BO₃ groups"}, {"frequency_cm-1": 385, "symmetry": "Eu (⊥ c)", "relative_intensity": 7, "raman_active": false, "kinetic_energy": "O 55%, Rh 35%"}, {"frequency_cm-1": 426, "symmetry": "Ag", "relative_intensity": null, "raman_active": true, "kinetic_energy": "O 89%", "motion": "turns BO₃ groups"}, {"frequency_cm-1": 562, "symmetry": "Eg", "relative_intensity": null, "raman_active": true, "kinetic_energy": "O 90%", "motion": "bends BO₃ groups"}, {"frequency_cm-1": 570, "symmetry": "Ag", "relative_intensity": null, "raman_active": true, "kinetic_energy": "O 90%", "motion": "bends BO₃ groups"}, {"frequency_cm-1": 570, "symmetry": "Eu (⊥ c)", "relative_intensity": 0, "raman_active": false, "kinetic_energy": "O 90%", "motion": "bends BO₃ groups"}, {"frequency_cm-1": 578, "symmetry": "Au (∥ c)", "relative_intensity": 0, "raman_active": false, "kinetic_energy": "O 89%", "motion": "bends BO₃ groups"}, {"frequency_cm-1": 606, "symmetry": "Ag", "relative_intensity": null, "raman_active": true, "kinetic_energy": "O 91%", "motion": "bends BO₃ groups"}, {"frequency_cm-1": 612, "symmetry": "Eg", "relative_intensity": null, "raman_active": true, "kinetic_energy": "O 89%", "motion": "bends BO₃ groups"}, {"frequency_cm-1": 614, "symmetry": "Au (∥ c)", "relative_intensity": 0, "raman_active": false, "kinetic_energy": "O 90%", "motion": "bends BO₃ groups"}, {"frequency_cm-1": 631, "symmetry": "Eu (⊥ c)", "relative_intensity": 2, "raman_active": false, "kinetic_energy": "O 89%", "motion": "bends BO₃ groups"}, {"frequency_cm-1": 736, "symmetry": "Eu (⊥ c)", "relative_intensity": 13, "raman_active": false, "kinetic_energy": "B 73%, O 26%", "motion": "bends BO₃ groups"}, {"frequency_cm-1": 737, "symmetry": "Au (∥ c)", "relative_intensity": 2, "raman_active": false, "kinetic_energy": "B 74%, O 25%", "motion": "bends BO₃ groups"}, {"frequency_cm-1": 741, "symmetry": "Eg", "relative_intensity": null, "raman_active": true, "kinetic_energy": "B 74%, O 26%", "motion": "bends BO₃ groups"}, {"frequency_cm-1": 745, "symmetry": "Ag", "relative_intensity": null, "raman_active": true, "kinetic_energy": "B 73%, O 27%", "motion": "bends BO₃ groups"}, {"frequency_cm-1": 910, "symmetry": "Ag", "relative_intensity": null, "raman_active": true, "kinetic_energy": "O 99%", "motion": "stretches B–O symmetrically"}, {"frequency_cm-1": 912, "symmetry": "Au (∥ c)", "relative_intensity": 0, "raman_active": false, "kinetic_energy": "O 97%", "motion": "stretches B–O symmetrically"}, {"frequency_cm-1": 914, "symmetry": "Eu (⊥ c)", "relative_intensity": 0, "raman_active": false, "kinetic_energy": "O 98%", "motion": "stretches B–O symmetrically"}, {"frequency_cm-1": 914, "symmetry": "Eg", "relative_intensity": null, "raman_active": true, "kinetic_energy": "O 99%", "motion": "stretches B–O symmetrically"}, {"frequency_cm-1": 1147, "symmetry": "Au (∥ c)", "relative_intensity": 100, "raman_active": false, "kinetic_energy": "B 75%, O 24%", "motion": "stretches B–O antisymmetrically"}, {"frequency_cm-1": 1163, "symmetry": "Eu (⊥ c)", "relative_intensity": 5, "raman_active": false, "kinetic_energy": "B 75%, O 25%", "motion": "stretches B–O antisymmetrically"}, {"frequency_cm-1": 1183, "symmetry": "Eg", "relative_intensity": null, "raman_active": true, "kinetic_energy": "B 72%, O 28%", "motion": "stretches B–O antisymmetrically"}, {"frequency_cm-1": 1242, "symmetry": "Eu (⊥ c)", "relative_intensity": 73, "raman_active": false, "kinetic_energy": "B 74%, O 26%", "motion": "stretches B–O antisymmetrically"}, {"frequency_cm-1": 1250, "symmetry": "Au (∥ c)", "relative_intensity": 0, "raman_active": false, "kinetic_energy": "B 74%, O 26%", "motion": "stretches B–O antisymmetrically"}, {"frequency_cm-1": 1251, "symmetry": "Eg", "relative_intensity": null, "raman_active": true, "kinetic_energy": "B 74%, O 26%", "motion": "stretches B–O antisymmetrically"}, {"frequency_cm-1": 1251, "symmetry": "Ag", "relative_intensity": null, "raman_active": true, "kinetic_energy": "B 71%, O 28%", "motion": "stretches B–O antisymmetrically"}, {"frequency_cm-1": 1281, "symmetry": "Ag", "relative_intensity": null, "raman_active": true, "kinetic_energy": "B 73%, O 27%", "motion": "stretches B–O antisymmetrically"}]}, "ground_state": {"method": "r²SCAN", "program": "dft", "energy_above_hull_meV_per_atom": 0, "magnetic_order": "none"}, "notes_on_the_results": {"notes": ["The Born charges, as means over directions and each element's atoms, are 2.81 for Ba, 2.44 for Rh, 2.26 for B and −1.96 for O. A line's dipole needn't follow from the mean Born charges, since their principal values run from 2.40 to 3.44 for Ba, from 1.87 to 3.92 for Rh, from 0.62 to 3.41 for B and from −3.09 to −1.20 for O."]}, "run_times": {"this_property": ["r²SCAN DFPT Γ-point phonons, permittivity and Born charges with their ground state (32 atoms, 54 k-points, further k-points of its own for the field's response): 93 s on 16 vCPUs (Intel Xeon)."]}}